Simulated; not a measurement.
{"material": "Pm-3m TiIr₃(110) on P31c Si₃N₄(10-10)", "family": "metals on semiconductors and insulators", "design": {"substrate": "Si3N4 P31c", "film": "TiIr3", "fit": 1}, "method": "One abrupt interface between two stoichiometric slabs in vacuum, at 0 K, with the film strained to the substrate. Indices are on the axes of each space group's standard setting. Each crystal was relaxed beforehand in r²SCAN+rVV10 in VASP. The learned potential PET-MAD ranked its faces and endings, and with D3 chose the arrangement, and but for magnetic metals and some other magnets set the film's thinning and inner displacements and each slab's far face, which DFT holds as they are. r²SCAN+rVV10 in our DFT code (PAW, 480 eV, dipole correction) relaxed up to 6 Å on each side of the interface, and the same atoms of each slab alone, for up to three pairs of endings. The values are those of the pair with the highest work of separation less the cost of its two cuts, which is the potential's less what the bare slabs gain in DFT. Band edges are those of the unstrained bulk crystals in HSE06, plus any spin–orbit shift from r²SCAN in VASP, lined up by the atoms' potentials in each slab's middle, and followed to the interface along any field there.", "check_against_measurements": {"summary": "The barriers were compared with published measurements on 249 pairs, whatever face was measured and with a pair's two barriers related by its measured gap, and were 0.45 eV off for electrons and 0.53 for holes (root mean square), with the largest misses on wide gaps. Their differences between two substrates under one metal beat predicting none, though for electrons only narrowly without the gaps of over 5 eV, but those between two metals on one substrate didn't: they were 0.44 eV off against 0.38, though 70% of those measured at 0.2 eV or more had the right sign. The works were compared with those of 62 pairs, mostly from liquid drops on ceramics or glass and then raised by 28% (the median by which the solid metals' calculated surface energies exceed their liquids' measured surface tensions), and were 0.76 J/m² too high on average, most of all on nitrides, SiC and diamond, and their differences were worse than predicting none (1.04 against 0.54 J/m²). The dipole is unchecked. Where two metals' barriers were calculated to differ by 0.65 eV or more, the measured difference was typically a third of that, so a ranking of metals is the calculation's, and may not hold in real contacts. The 25 electron barriers that were calculated at 0.6 eV or less, with 1.5 eV or more for holes, were 0.5 eV too low on average. About a fifth of the library was added after this comparison: most of its magnets, ordered alloys and semimetals, every crystal of over 24 atoms, and those with Pr, Nd or a noble gas. Eleven electron barriers with those metals, seven of them Cr's, were then 0.77 eV off, or 0.43 without Cr on BN, which was 2.2 eV too low. Three more were stopped unfinished.", "properties": {"electron barrier": {"bar": "missed, with an error in a change of substrate of 0.63 eV, against a bar of 0.40 and 1.31 for predicting no change", "least_change_taken_as_resolved": "0.65 eV"}, "hole barrier": {"bar": "missed, with an error in a change of substrate of 0.80 eV, against a bar of 0.40 and 1.71 for predicting no change", "least_change_taken_as_resolved": "0.8 eV"}}, "failed": {"a barrier's change between two metals on one substrate": "an error of 0.44 eV, against a bar of 0.40 and 0.38 for predicting no change", "work of separation": "an error in a change of 1.04 J/m², against a bar of 0.45 and 0.54 for predicting no change"}}, "known_limit": "Against measurements of liquid metals on crystals with a gap, this method's works of separation did worse than predicting no change. They are those of ideal, clean faces, and can be many times the measured ones, above all on diamond, SiC and nitrides.", "warnings": ["Only those faces of Si₃N₄ that have small cells were tried, so it may have one of lower energy.", "Nothing tests how far the two crystals would react in time, or whether this interface could be grown. Other faces, endings or oxygen contents can give very different values."], "caution": "Some of these results are doubtful; see the notes after them.", "substrate": {"formula": "Si3N4", "space_group": "P31c", "lattice_lengths_A": [7.744, 7.744, 5.614], "face": "(10-10)", "cells_in_the_ending": 1, "outer_planes_before_relaxing": "Si, SiN at 0.7 Å, N₄ at 1.2 Å, Si at 1.7 Å (the cut goes through a plane of Si₂, and leaves it partly filled, with Si)", "on_the_relaxed_bare_face": "each element's outermost atom lies at a depth of 0.0 Å for N and 0.4 Å for Si", "hse06_gap_eV": 6.14, "r2scan_rvv10_gap_without_spin_orbit_coupling_eV": 5.31, "spin_orbit_coupling_included": false, "bare_ionisation_energy_eV": 8.05, "bare_electron_affinity_eV": 1.91}, "film": {"formula": "TiIr3", "space_group": "Pm-3m", "lattice_lengths_A": [3.841, 3.841, 3.841], "face": "(110)", "cells_in_the_ending": 1, "outer_planes_before_relaxing": "TiIr, Ir₂ at 1.4 Å, TiIr at 2.7 Å", "on_the_relaxed_bare_face": "each element's outermost atom lies at a depth of 0.0 Å for Ir and 0.0 Å for Ti", "note": "The lattice lengths are the unstrained crystal's, and the bare levels the strained film's.", "bare_work_function_eV": 4.34}, "fit": "2 cells of TiIr₃(110) on 1 of Si₃N₄(10-10), with [1-10] along [0001], in 43.5 Å² and 124 atoms; the film is strained by +3.4% and +0.8% in the plane and −0.7% along its normal", "values": {"electron_barrier_eV": 3.89, "hole_barrier_eV": 2.26, "work_of_separation_J_per_m2": 3.36, "shortest_distance_across_A": 2.08, "interface_dipole_eV": -1.46}, "standard_errors": {}, "definitions": {"electron_barrier_eV": "The substrate's conduction edge less the Fermi level.", "hole_barrier_eV": "The Fermi level less the substrate's valence edge.", "work_of_separation_J_per_m2": "The energy to part the interface into two relaxed slabs, with the film still strained.", "shortest_distance_across_A": "The shortest distance between an atom of the substrate and one of the film.", "interface_dipole_eV": "How far joining raises the film's levels against the substrate's, from where a common vacuum level puts them."}, "search": ["the learned potential PET-MAD, with D3's dispersion, relaxed 32 placings of 4 pairs of endings, and has a work of separation of 3.71 J/m² for this one", "Si₃N₄ ends, before relaxing and in one cell of its face, in Si, SiN at 0.7 Å, N₄ at 1.2 Å, Si at 1.7 Å (the cut goes through a plane of Si₂, and leaves it partly filled, with Si)", "TiIr₃ ends, before relaxing and in one cell of its face, in TiIr, Ir₂ at 1.4 Å, TiIr at 2.7 Å"], "other_endings": ["in the same DFT with TiIr₃ ending in Ir₂, TiIr at 1.4 Å, Ir₂ at 2.7 Å, which ranks 0.39 J/m² behind: electron barrier 4.16 eV, hole barrier 1.98 eV, dipole −1.34 eV and work of separation 2.95 J/m², with a bare work function of 4.73 eV for TiIr₃ and Ir–N nearest across (its joined cell's furthest atom, of Si, moved 0.87 Å; less sure, for states deep in a bare slab's gap and a rearranged bare slab)", "in the same DFT with Si₃N₄ ending in N₂, Si₂N at 0.5 Å, Si at 1.1 Å, Si at 1.7 Å (the cut goes through a plane of N₄, and leaves it partly filled, with N₂), which ranks 0.84 J/m² behind: electron barrier 4.37 eV, hole barrier 1.78 eV, dipole −2.32 eV and work of separation 2.75 J/m², with a bare ionisation energy of 8.44 eV for Si₃N₄ and Ti–N nearest across (its joined cell's furthest atom, of Ti, moved 0.44 Å; less sure, for a rearranged bare slab)"], "bonding": "shortest distance across 2.08 Å (Ti–N, the film's atom first); contacts within 1.17 times their covalent radii and 0.7 Å of both atoms' shortest: Ti–N 9.2 per nm² at 2.08–2.55 Å, Ir–N 6.9 per nm² at 2.16–2.39 Å, Ir–Si 11.5 per nm² at 2.31–2.62 Å, Ti–Si 4.6 per nm² at 2.73–2.75 Å", "structure": {"cell_A": [[5.614, 0.0, 0.0], [0.0, 7.744, 0.0], [0.0, 0.0, 46.08]], "symbols": "Si Si N N N N N Si Si Si Si N N N N N N Si Si Si Si N N N N N Si Si Si Si N N N N N Si Si Si Si N N N N N N Si Si Si Si N N N N N Si Si Si Si N N N N N Si Si Si Si N N N N N N Si Si Si Si N N N N N Si Si Ir Ir Ti Ir Ir Ir Ti Ir Ir Ir Ti Ir Ir Ir Ti Ir Ir Ir Ti Ir Ir Ir Ti Ir Ir Ir Ti Ir Ir Ir Ti Ir Ir Ir Ti Ir Ir Ir Ti Ir", "substrate_atoms": 84, "positions_from_the_learned_potential_A": [[5.57, 0.75, 7.01], [2.64, 2.34, 7.64], [1.6, 1.05, 7.16], [4.28, 1.63, 7.49], [2.19, 3.83, 7.29], [0.08, 6.88, 7.5], [2.95, 6.31, 7.86], [1.68, 7.31, 8.12], [4.45, 6.42, 8.62], [4.41, 1.58, 9.3], [2.66, 4.72, 8.6], [4.35, 4.86, 9.3], [2.89, 2.3, 9.45], [1.59, 7.73, 9.78], [4.46, 7.7, 9.8], [0.17, 2.43, 9.79], [1.47, 4.97, 9.92], [5.58, 4.11, 10.23], [1.6, 1.61, 10.32], [1.62, 6.41, 10.87], [4.44, 7.4, 11.47], [0.22, 6.51, 11.89], [3.02, 6.5, 11.87], [5.3, 3.87, 11.96], [1.53, 1.69, 12.04], [4.34, 1.16, 12.34], [5.61, 2.3, 12.61], [5.61, 5.22, 13.0], [2.81, 1.35, 13.16], [2.81, 6.17, 13.55], [1.53, 5.03, 13.82], [4.34, 5.56, 14.12], [2.49, 7.74, 14.2], [0.22, 2.66, 14.3], [3.02, 2.63, 14.32], [1.64, 3.56, 14.73], [4.45, 2.56, 15.31], [4.45, 5.5, 15.86], [2.81, 0.22, 15.88], [4.34, 1.03, 16.13], [3.02, 6.32, 16.41], [1.64, 3.87, 16.43], [4.45, 3.87, 16.43], [0.22, 6.32, 16.45], [1.53, 1.03, 16.74], [5.61, 0.22, 16.98], [1.64, 5.5, 17.01], [1.64, 2.56, 17.55], [4.45, 3.56, 18.13], [0.22, 2.63, 18.55], [3.02, 2.66, 18.57], [5.3, 0.0, 18.67], [1.53, 5.56, 18.74], [4.34, 5.03, 19.05], [5.61, 6.17, 19.32], [5.61, 1.35, 19.7], [2.81, 5.22, 19.87], [2.81, 2.3, 20.25], [1.53, 1.16, 20.52], [4.33, 1.68, 20.82], [2.48, 3.88, 20.91], [0.25, 6.52, 21.0], [3.05, 6.5, 21.01], [1.67, 7.42, 21.43], [4.48, 6.45, 22.0], [4.43, 1.64, 22.55], [2.8, 4.13, 22.58], [4.34, 4.93, 22.84], [3.0, 2.48, 23.11], [1.73, 7.74, 23.13], [4.52, 0.0, 23.12], [0.19, 2.53, 23.07], [1.56, 4.95, 23.49], [0.02, 4.17, 23.68], [1.58, 1.63, 23.59], [1.78, 6.47, 24.37], [4.54, 7.4, 24.84], [0.45, 6.79, 25.4], [3.23, 6.41, 25.38], [5.33, 4.02, 25.4], [1.39, 1.74, 25.32], [4.19, 1.38, 25.39], [5.49, 2.4, 25.96], [2.82, 2.39, 26.09], [5.16, 6.27, 39.06], [2.23, 6.27, 39.07], [0.89, 4.34, 37.85], [3.69, 4.33, 37.86], [2.28, 6.27, 36.49], [5.1, 6.27, 36.48], [3.69, 4.33, 35.16], [0.88, 4.33, 35.13], [5.09, 6.27, 33.8], [2.29, 6.27, 33.8], [0.88, 4.33, 32.45], [3.69, 4.33, 32.45], [2.28, 6.26, 31.1], [5.1, 6.27, 31.1], [3.73, 4.26, 29.74], [0.89, 4.29, 29.73], [5.08, 6.24, 28.48], [2.32, 6.23, 28.48], [0.79, 4.7, 27.07], [3.58, 4.54, 26.73], [5.16, 2.4, 39.06], [2.23, 2.4, 39.07], [0.89, 0.47, 37.85], [3.69, 0.46, 37.86], [2.28, 2.4, 36.49], [5.1, 2.4, 36.48], [3.69, 0.46, 35.16], [0.88, 0.46, 35.13], [5.09, 2.4, 33.8], [2.29, 2.4, 33.8], [0.88, 0.46, 32.45], [3.69, 0.46, 32.45], [2.28, 2.4, 31.11], [5.08, 2.4, 31.08], [3.67, 0.54, 29.82], [0.9, 0.51, 29.7], [5.17, 2.41, 28.24], [2.3, 2.45, 28.37], [1.05, 0.18, 27.05], [3.7, 0.29, 27.21]], "relaxed_positions_A": [[5.57, 0.75, 7.01], [2.64, 2.34, 7.64], [1.6, 1.05, 7.16], [4.28, 1.63, 7.49], [2.19, 3.83, 7.29], [0.08, 6.88, 7.5], [2.95, 6.31, 7.86], [1.68, 7.31, 8.12], [4.45, 6.42, 8.62], [4.41, 1.58, 9.3], [2.66, 4.72, 8.6], [4.35, 4.86, 9.3], [2.89, 2.3, 9.45], [1.59, 7.73, 9.78], [4.46, 7.7, 9.8], [0.17, 2.43, 9.79], [1.47, 4.97, 9.92], [5.58, 4.11, 10.23], [1.6, 1.61, 10.32], [1.62, 6.41, 10.87], [4.44, 7.4, 11.47], [0.22, 6.51, 11.89], [3.02, 6.5, 11.87], [5.3, 3.87, 11.96], [1.53, 1.69, 12.04], [4.34, 1.16, 12.34], [5.61, 2.3, 12.61], [5.61, 5.22, 13.0], [2.81, 1.35, 13.16], [2.81, 6.17, 13.55], [1.53, 5.03, 13.82], [4.34, 5.56, 14.12], [2.49, 7.74, 14.2], [0.22, 2.66, 14.3], [3.02, 2.63, 14.32], [1.64, 3.56, 14.73], [4.45, 2.56, 15.31], [4.45, 5.5, 15.86], [2.81, 0.22, 15.88], [4.34, 1.03, 16.13], [3.02, 6.32, 16.41], [1.64, 3.87, 16.43], [4.45, 3.87, 16.43], [0.22, 6.32, 16.45], [1.53, 1.03, 16.74], [5.61, 0.22, 16.98], [1.64, 5.5, 17.01], [1.64, 2.56, 17.55], [4.45, 3.56, 18.13], [0.22, 2.63, 18.55], [3.02, 2.66, 18.57], [5.3, 0.0, 18.67], [1.53, 5.56, 18.74], [4.34, 5.03, 19.05], [5.61, 6.17, 19.32], [5.61, 1.35, 19.7], [2.81, 5.22, 19.87], [2.81, 2.3, 20.25], [1.53, 1.16, 20.52], [4.33, 1.67, 20.83], [2.49, 3.88, 20.91], [0.24, 6.52, 21.0], [3.05, 6.5, 21.01], [1.66, 7.42, 21.44], [4.47, 6.44, 22.01], [4.43, 1.64, 22.56], [2.8, 4.13, 22.59], [4.34, 4.93, 22.85], [3.0, 2.47, 23.11], [1.72, 7.73, 23.13], [4.52, -0.0, 23.14], [0.2, 2.52, 23.08], [1.55, 4.95, 23.49], [0.01, 4.16, 23.69], [1.58, 1.63, 23.61], [1.79, 6.46, 24.36], [4.54, 7.4, 24.86], [0.46, 6.76, 25.42], [3.22, 6.41, 25.36], [5.34, 4.01, 25.4], [1.4, 1.72, 25.34], [4.2, 1.37, 25.44], [5.51, 2.41, 25.99], [2.83, 2.38, 26.13], [5.15, 6.29, 39.08], [2.22, 6.29, 39.08], [0.88, 4.36, 37.87], [3.68, 4.36, 37.88], [2.27, 6.29, 36.5], [5.09, 6.29, 36.5], [3.68, 4.36, 35.18], [0.87, 4.36, 35.15], [5.08, 6.29, 33.81], [2.28, 6.29, 33.81], [0.87, 4.36, 32.46], [3.68, 4.36, 32.46], [2.26, 6.29, 31.13], [5.09, 6.29, 31.12], [3.7, 4.29, 29.75], [0.88, 4.32, 29.75], [5.08, 6.26, 28.5], [2.32, 6.25, 28.5], [0.76, 4.8, 27.02], [3.61, 4.53, 26.77], [5.15, 2.42, 39.08], [2.22, 2.42, 39.08], [0.88, 0.49, 37.87], [3.68, 0.49, 37.88], [2.27, 2.42, 36.5], [5.09, 2.42, 36.5], [3.68, 0.49, 35.18], [0.87, 0.48, 35.15], [5.08, 2.42, 33.81], [2.28, 2.42, 33.81], [0.87, 0.48, 32.46], [3.68, 0.49, 32.46], [2.27, 2.43, 31.13], [5.07, 2.42, 31.11], [3.65, 0.56, 29.82], [0.88, 0.53, 29.73], [5.16, 2.43, 28.27], [2.27, 2.47, 28.4], [1.04, 0.17, 27.07], [3.7, 0.31, 27.25]], "largest_force_eV_per_A": 0.047}, "notes_on_the_results": {"warnings": ["Alone, the slab of Si₃N₄ has states deep in its gap, as a face that isn't fully reconstructed does. Its bare levels, the dipole and the work may therefore be far from a real surface's, and so may the line-up where the crystals hardly bond.", "Alone, the slab of Si₃N₄ has rearranged, moving an atom of Si by 2.0 Å. Its bare levels are that slab's, and the work is measured against it."]}, "run_times": ["structure search with the learned potential PET-MAD and D3 (124 atoms): 545 s on 16 vCPUs (AMD EPYC).", "r²SCAN+rVV10 potentials and edges of a bulk crystal in our DFT code (28 atoms): 8 s on 16 vCPUs (AMD EPYC).", "HSE06 band edges of a bulk crystal in our DFT code (28 atoms): 12 s on 16 vCPUs (AMD EPYC).", "r²SCAN+rVV10 relaxation of a slab in our DFT code, 7 runs (40 to 124 atoms): 49 to 725 s each on 16 vCPUs (AMD EPYC, Intel Xeon).", "r²SCAN+rVV10 single point of a slab in our DFT code, 7 runs (40 to 124 atoms): 26 to 282 s each on 16 vCPUs (AMD EPYC)."]}